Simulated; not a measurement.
{"series": "The wires of WC (WC type) along [2-1-10]", "what_changes": "the diameter, and with it the cross-section's shape and any surplus element", "about": "These values are gathered from the members' own records, and the series may have further members that aren't given here. A pair of members is compared in the methods that have both. The methods disagree on it if two put it in opposite orders, each by more than any stated margin, and it's otherwise too close to tell if one is within that margin. Signs are counted likewise. A percentage is null where the mean size is within the margin. Agreement between methods doesn't show that they're right.", "quantities": [{"quantity": "the ballistic conductance per area along [2-1-10], in 1/(fΩ m²)", "methods_and_checks": [{"for": ["0.43 nm, of W2C2", "0.60 nm, of W4C4", "0.85 nm, of W8C8", "1.09 nm, of W13C13", "1.21 nm, of W16C16"], "about": "Plane-wave DFT in VASP, for perfect, free-standing cuts through the crystal, relaxed in r²SCAN in their shortest repeat, and scaled to each other method's lattice. PBEsol+SOC has spin–orbit coupling. Sizes are nominal. The ballistic conductance counts the open channels at 300 K, and isn't a resistivity. It hasn't been checked against measurements."}, {"for": ["1.54 nm, of W26C26", "1.86 nm, of W38C38"], "about": "Plane-wave DFT in VASP, for perfect, free-standing cuts through the crystal, relaxed in r²SCAN in their shortest repeat, and scaled to each other method's lattice. Sizes are nominal. The ballistic conductance counts the open channels at 300 K, and isn't a resistivity. It hasn't been checked against measurements."}], "members": [{"member": "0.43 nm, of W2C2", "note": "An atom moved by 0.6 Å from the ideal cut, so this has partly rebuilt itself, and may no longer have the named faces or the crystal's packing. In r²SCAN two starts ended in different states of the spins. ", "r²SCAN": 1.51, "PBEsol": 1.63, "RPBE": 1.59, "PBEsol+SOC": 1.63}, {"member": "0.60 nm, of W4C4", "r²SCAN": 1.08, "PBEsol": 1.17, "RPBE": 1.12, "PBEsol+SOC": 0.957}, {"member": "0.85 nm, of W8C8", "note": "It has moments in r²SCAN, unlike the bulk in these runs. r²SCAN tends to overestimate a metal's moments, so they may be too large or spurious. The methods differ by over half on the largest moment, which is part of their spread. Its moments gain only 23 meV, on few k-points, and weren't checked on denser ones, which removed some such gains in other wires. PBEsol's state has some spin, which PBEsol+SOC leaves out, so their difference needn't have the size, or even the sign, of spin–orbit coupling's own effect. In r²SCAN two starts ended in different states of the spins. ", "r²SCAN": 0.678, "PBEsol": 0.727, "RPBE": 0.672, "PBEsol+SOC": 0.797}, {"member": "1.09 nm, of W13C13", "note": "It has moments in r²SCAN, unlike the bulk in these runs. r²SCAN tends to overestimate a metal's moments, so they may be too large or spurious. The methods differ by over half on the largest moment, which is part of their spread. Its moments gain only 16 meV, on few k-points, and weren't checked on denser ones, which removed some such gains in other wires. PBEsol's state has some spin, which PBEsol+SOC leaves out, so their difference needn't have the size, or even the sign, of spin–orbit coupling's own effect. In r²SCAN and RPBE two starts ended in different states of the spins. ", "r²SCAN": 0.622, "PBEsol": 0.664, "RPBE": 0.628, "PBEsol+SOC": 0.616}, {"member": "1.21 nm, of W16C16", "note": "It has moments in r²SCAN, unlike the bulk in these runs. r²SCAN tends to overestimate a metal's moments, so they may be too large or spurious. The methods differ by over half on the largest moment, which is part of their spread. Its moments gain only 29 meV, on few k-points, and weren't checked on denser ones, which removed some such gains in other wires. PBEsol's state has some spin, which PBEsol+SOC leaves out, so their difference needn't have the size, or even the sign, of spin–orbit coupling's own effect.", "r²SCAN": 0.492, "PBEsol": 0.58, "RPBE": 0.497, "PBEsol+SOC": 0.466}, {"member": "1.54 nm, of W26C26", "note": "It has moments in r²SCAN, unlike the bulk in these runs. r²SCAN tends to overestimate a metal's moments, so they may be too large or spurious. The methods differ by over half on the largest moment, which is part of their spread. Its moments gain only 28 meV, on few k-points, and weren't checked on denser ones, which removed some such gains in other wires. In RPBE two starts ended in different states of the spins. ", "r²SCAN": 0.454, "PBEsol": 0.489, "RPBE": 0.452}, {"member": "1.86 nm, of W38C38", "note": "It has moments in r²SCAN, unlike the bulk in these runs. r²SCAN tends to overestimate a metal's moments, so they may be too large or spurious.", "r²SCAN": 0.478, "PBEsol": 0.487, "RPBE": 0.467}], "agreement": {"margin": 0.008, "all methods": {"on_each_member's_sign": {"agree": 7, "disagree": 0}, "on_each_pair's_order": {"agree": 20, "disagree": 0, "too_close_to_tell": 1}}, "PBEsol against r²SCAN": {"on_each_member's_sign": {"agree": 7, "disagree": 0}, "on_each_pair's_order": {"agree": 20, "disagree": 0, "too_close_to_tell": 1}, "mean_difference": 0.0619, "mean_absolute_difference_as_percent_of_the_mean_size": 8.1, "mean_absolute_difference_in_changes_between_members_as_percent_of_their_mean_size": 10.7}, "RPBE against r²SCAN": {"on_each_member's_sign": {"agree": 7, "disagree": 0}, "on_each_pair's_order": {"agree": 21, "disagree": 0}, "mean_difference": 0.016, "mean_absolute_difference_as_percent_of_the_mean_size": 2.8, "mean_absolute_difference_in_changes_between_members_as_percent_of_their_mean_size": 8.2}, "PBEsol+SOC against r²SCAN": {"on_each_member's_sign": {"agree": 5, "disagree": 0}, "on_each_pair's_order": {"agree": 10, "disagree": 0}, "mean_difference": 0.0168, "mean_absolute_difference_as_percent_of_the_mean_size": 9.0, "mean_absolute_difference_in_changes_between_members_as_percent_of_their_mean_size": 25.3}}}, {"quantity": "the excess energy over the bulk and any surplus element, for the nominal surface, in J/m²", "methods_and_checks": [{"for": ["0.43 nm, of W2C2", "0.60 nm, of W4C4", "0.85 nm, of W8C8", "1.09 nm, of W13C13", "1.21 nm, of W16C16"], "about": "Plane-wave DFT in VASP, for perfect, free-standing cuts through the crystal, relaxed in r²SCAN in their shortest repeat, and scaled to each other method's lattice. PBEsol+SOC has spin–orbit coupling. Sizes are nominal. The ballistic conductance counts the open channels at 300 K, and isn't a resistivity. It hasn't been checked against measurements."}, {"for": ["1.54 nm, of W26C26", "1.86 nm, of W38C38"], "about": "Plane-wave DFT in VASP, for perfect, free-standing cuts through the crystal, relaxed in r²SCAN in their shortest repeat, and scaled to each other method's lattice. Sizes are nominal. The ballistic conductance counts the open channels at 300 K, and isn't a resistivity. It hasn't been checked against measurements."}], "members": [{"member": "0.43 nm, of W2C2", "note": "An atom moved by 0.6 Å from the ideal cut, so this has partly rebuilt itself, and may no longer have the named faces or the crystal's packing. In r²SCAN two starts ended in different states of the spins. ", "r²SCAN": 4.11, "PBEsol": 4.4, "RPBE": 3.62}, {"member": "0.60 nm, of W4C4", "r²SCAN": 4.02, "PBEsol": 4.24, "RPBE": 3.51}, {"member": "0.85 nm, of W8C8", "note": "It has moments in r²SCAN, unlike the bulk in these runs. r²SCAN tends to overestimate a metal's moments, so they may be too large or spurious. The methods differ by over half on the largest moment, which is part of their spread. Its moments gain only 23 meV, on few k-points, and weren't checked on denser ones, which removed some such gains in other wires. PBEsol's state has some spin, which PBEsol+SOC leaves out, so their difference needn't have the size, or even the sign, of spin–orbit coupling's own effect. In r²SCAN two starts ended in different states of the spins. ", "r²SCAN": 4.19, "PBEsol": 4.38, "RPBE": 3.67}, {"member": "1.09 nm, of W13C13", "note": "It has moments in r²SCAN, unlike the bulk in these runs. r²SCAN tends to overestimate a metal's moments, so they may be too large or spurious. The methods differ by over half on the largest moment, which is part of their spread. Its moments gain only 16 meV, on few k-points, and weren't checked on denser ones, which removed some such gains in other wires. PBEsol's state has some spin, which PBEsol+SOC leaves out, so their difference needn't have the size, or even the sign, of spin–orbit coupling's own effect. In r²SCAN and RPBE two starts ended in different states of the spins. ", "r²SCAN": 4.13, "PBEsol": 4.33, "RPBE": 3.62}, {"member": "1.21 nm, of W16C16", "note": "It has moments in r²SCAN, unlike the bulk in these runs. r²SCAN tends to overestimate a metal's moments, so they may be too large or spurious. The methods differ by over half on the largest moment, which is part of their spread. Its moments gain only 29 meV, on few k-points, and weren't checked on denser ones, which removed some such gains in other wires. PBEsol's state has some spin, which PBEsol+SOC leaves out, so their difference needn't have the size, or even the sign, of spin–orbit coupling's own effect.", "r²SCAN": 4.25, "PBEsol": 4.45, "RPBE": 3.73}, {"member": "1.54 nm, of W26C26", "note": "It has moments in r²SCAN, unlike the bulk in these runs. r²SCAN tends to overestimate a metal's moments, so they may be too large or spurious. The methods differ by over half on the largest moment, which is part of their spread. Its moments gain only 28 meV, on few k-points, and weren't checked on denser ones, which removed some such gains in other wires. In RPBE two starts ended in different states of the spins. ", "r²SCAN": 4.33, "PBEsol": 4.51, "RPBE": 3.8}, {"member": "1.86 nm, of W38C38", "note": "It has moments in r²SCAN, unlike the bulk in these runs. r²SCAN tends to overestimate a metal's moments, so they may be too large or spurious.", "r²SCAN": 4.37, "PBEsol": 4.56, "RPBE": 3.85}], "agreement": {"margin": 0.03, "all methods": {"on_each_member's_sign": {"agree": 7, "disagree": 0}, "on_each_pair's_order": {"agree": 19, "disagree": 0, "too_close_to_tell": 2}}, "PBEsol against r²SCAN": {"on_each_member's_sign": {"agree": 7, "disagree": 0}, "on_each_pair's_order": {"agree": 19, "disagree": 0, "too_close_to_tell": 2}, "mean_difference": 0.21, "mean_absolute_difference_as_percent_of_the_mean_size": 5.0, "mean_absolute_difference_in_changes_between_members_as_percent_of_their_mean_size": 24.8}, "RPBE against r²SCAN": {"on_each_member's_sign": {"agree": 7, "disagree": 0}, "on_each_pair's_order": {"agree": 20, "disagree": 0, "too_close_to_tell": 1}, "mean_difference": -0.514, "mean_absolute_difference_as_percent_of_the_mean_size": 12.2, "mean_absolute_difference_in_changes_between_members_as_percent_of_their_mean_size": 9.3}}}]}